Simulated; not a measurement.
{"series": "Competing phases: perovskite ATiO₃ with 4 Ca for A and 4 Zr for Ti in 8 formula units, with its cations in a quasi-random order, stress-free", "what_changes": "A", "about": "These values are gathered from the members' own records, and the series may have further members that aren't given here. A pair of members is compared in the methods that have both. The methods disagree on it if two put it in opposite orders, each by more than any stated margin, and it's otherwise too close to tell if one is within that margin. Signs are counted likewise. A percentage is null where the mean size is within the margin. Agreement between methods doesn't show that they're right.", "quantities": [{"quantity": "its energy over the compounds into which it could split, in meV per formula unit", "methods_and_checks": ["DFT in VASP at 0 K, in small ordered cells, from structures that the learned potential PET-MAD proposed. Each functional has its own relaxations, but for HSE06, which is on the r²SCAN+rVV10 structures. For such cells it has no check against measurements. A doped cell is one arrangement in one shape of cell, either of which can decide the sign of a change."], "members": [{"member": "Ba", "note": "As the cell repeats, its added Ca and Zr atoms form an endless network of sites under 4 Å apart. ", "r²SCAN+rVV10": 190.7, "PBEsol": 176.2, "LDA": 203.1, "HSE06": 162.3}, {"member": "Sr", "note": "As the cell repeats, its added Ca and Zr atoms form an endless network of sites under 4 Å apart. ", "r²SCAN+rVV10": 157.4, "PBEsol": 140.4, "LDA": 157.6, "HSE06": 144.4}], "agreement": {"margin": 1.5, "all methods": {"on_each_member's_sign": {"agree": 2, "disagree": 0}, "on_each_pair's_order": {"agree": 1, "disagree": 0}}, "PBEsol against r²SCAN+rVV10": {"on_each_member's_sign": {"agree": 2, "disagree": 0}, "on_each_pair's_order": {"agree": 1, "disagree": 0}, "mean_difference": -15.8, "mean_absolute_difference_as_percent_of_the_mean_size": 9.0, "mean_absolute_difference_in_changes_between_members_as_percent_of_their_mean_size": 7.5}, "LDA against r²SCAN+rVV10": {"on_each_member's_sign": {"agree": 2, "disagree": 0}, "on_each_pair's_order": {"agree": 1, "disagree": 0}, "mean_difference": 6.3, "mean_absolute_difference_as_percent_of_the_mean_size": 3.6, "mean_absolute_difference_in_changes_between_members_as_percent_of_their_mean_size": 36.6}, "HSE06 against r²SCAN+rVV10": {"on_each_member's_sign": {"agree": 2, "disagree": 0}, "on_each_pair's_order": {"agree": 1, "disagree": 0}, "mean_difference": -20.7, "mean_absolute_difference_as_percent_of_the_mean_size": 11.9, "mean_absolute_difference_in_changes_between_members_as_percent_of_their_mean_size": 46.2}}}]}